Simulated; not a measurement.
{"formula": "La6Al2SiS14", "space_group": "P3", "property": "dielectric response", "method": {"name": "r²SCAN perturbation theory, at 0 K", "program": "dft", "known_error": "In our tests against measurements, in r²SCAN, electronic permittivities of main-group and closed-shell compounds were typically 4% too high (65 crystals), and static ones under 20 were 4% off (85, mostly measured at room temperature)."}, "notes": ["The indices and the reflectance, at normal incidence, hold well below the gap and above the vibrations, and the polarisability is by Clausius and Mossotti's relation. A single permittivity is a mean over directions, and the single index and the reflectance follow from the mean electronic permittivity. The principal indices are listed lowest first, and the birefringence is their spread.", "Tensors have x along a and y in the plane of a and b, and a Born tensor is that of the atom at its site's listed position, with a row for each direction of the field. An element's sites are numbered in the structure's order.", "The listed frequencies are harmonic, at Γ and transverse, with each degenerate set given once. Stability away from Γ wasn't calculated.", "The static permittivity is for a cell that keeps its shape, so it leaves out any part from a piezoelectric strain.", "The remaining notes are on the crystal's structure and ground state.", "The gap in r²SCAN is typically 20 to 30% too narrow, by our tests."], "caution": "Some of these results are doubtful; see the notes after them.", "structure": {"cell": {"a": 10.287, "c": 5.895}, "sites": [["La", "3d", 0.1009, 0.2999, 0], ["La", "3d", 0.46, 0.4311, 0.5121], ["Al", "1a", 0, 0, 0.5855], ["Al", "1b", "1/3", "2/3", 0.7407], ["Si", "1c", "2/3", "1/3", 0.0915], ["S", "1a", 0, 0, 0.2122], ["S", "1c", "2/3", "1/3", 0.7348], ["S", "3d", 0.1032, 0.5817, 0.9683], ["S", "3d", 0.1818, 0.4349, 0.5103], ["S", "3d", 0.2312, 0.1468, 0.73], ["S", "3d", 0.4487, 0.1903, 0.2288]], "relaxed_in": "r²SCAN", "starting_structure": "a guess, made by putting other elements into another crystal's structure, and relaxing or resizing it with learned potentials"}, "values": {"static_permittivity": 16.3, "electronic_permittivity": 6.17, "ionic_permittivity": 10.2, "refractive_index": 2.48, "principal_refractive_indices": [2.448, 2.501, 2.501], "birefringence": 0.053, "reflectance_below_the_gap": 0.181, "electronic_polarisability_Å3_per_formula_unit": 81.6, "static_permittivity_tensor": [[15.5, 0, 0], [0, 15.5, 0], [0, 0, 18.0]], "electronic_permittivity_tensor": [[6.26, 0, 0], [0, 6.26, 0], [0, 0, 5.99]], "born_charges_e": [{"site": "La1", "mean": 4.21, "tensor": [[3.77, 0.19, -0.29], [0.1, 5.18, 0.32], [-0.28, -0.1, 3.68]]}, {"site": "La2", "mean": 4.19, "tensor": [[4.57, -0.59, -0.77], [-0.67, 4.24, 0.02], [-0.51, 0, 3.77]]}, {"site": "Al1", "mean": 2.6, "tensor": [[2.4, -0.16, 0], [0.16, 2.4, 0], [0, 0, 2.99]]}, {"site": "Al2", "mean": 2.92, "tensor": [[3.06, 0.03, 0], [-0.03, 3.06, 0], [0, 0, 2.64]]}, {"site": "Si", "mean": 2.86, "tensor": [[2.63, -0.14, 0], [0.14, 2.63, 0], [0, 0, 3.33]]}, {"site": "S1", "mean": -2.38, "tensor": [[-2.23, 0.05, 0], [-0.05, -2.23, 0], [0, 0, -2.69]]}, {"site": "S2", "mean": -2.12, "tensor": [[-1.82, 0, 0], [0, -1.82, 0], [0, 0, -2.72]]}, {"site": "S3", "mean": -2.55, "tensor": [[-2.14, 0.36, 0.21], [0.42, -2.98, 0.1], [0.31, 0.12, -2.53]]}, {"site": "S4", "mean": -2.6, "tensor": [[-3.16, 0.17, -0.13], [0.29, -2.08, -0.4], [-0.05, -0.5, -2.55]]}, {"site": "S5", "mean": -2.38, "tensor": [[-2.3, 0.09, -0.09], [-0.03, -3.06, 0.38], [-0.02, 0.32, -1.79]]}, {"site": "S6", "mean": -2.16, "tensor": [[-2.13, -0.08, 0.22], [-0.13, -2.6, -0.06], [0.09, -0.2, -1.76]]}], "infrared_active_frequencies_cm-1": [55, 72, 81, 82, 86, 90, 102, 105, 111, 129, 139, 146, 147, 153, 162, 167, 168, 171, 182, 190, 194, 201, 210, 211, 221, 228, 232, 235, 238, 261, 266, 267, 274, 278, 280, 292, 298, 329, 355, 396, 431, 489, 508, 543], "permittivity_that_each_adds": [0.34, 0.11, 0.03, 0.54, 0.04, 0.02, 1.03, 0.02, 0.04, 0.02, 1.06, 1.16, 0.83, 1.01, 0.18, 0.08, 0.84, 0.0, 0.06, 0.07, 0.0, 0.02, 0.09, 0.05, 0.06, 0.06, 0.08, 0.11, 0.13, 0.85, 0.13, 0.07, 0.1, 0.2, 0.06, 0.0, 0.0, 0.26, 0.0, 0.0, 0.18, 0.07, 0.09, 0.06], "other_optical_frequencies_cm-1": [], "highest_polar_longitudinal_frequency_cm-1": 554}, "ground_state": {"method": "r²SCAN", "program": "dft", "energy_above_hull_meV_per_atom": 0, "magnetic_order": "none"}, "notes_on_the_results": {"notes": ["The k-mesh may be coarse for the vibrations. It wasn't refined further, since a small error in their forces would change the static permittivity by under 4%.", "Of the 10.2 that the ions add to the mean permittivity, 1.16 comes from the vibration at 146 cm⁻¹ (kinetic energy 46% S and 45% La), 1.06 from that at 139 cm⁻¹ (65% S, 18% La and 11% Si) and 1.03 from that at 102 cm⁻¹ (45% La and 45% S). The lowest vibration that adds 0.1 or more is at 55 cm⁻¹ (84% La and 15% S), and adds 0.34. The polar vibrations' mean frequency, weighted by what each adds and taken over inverse squares, is 130 cm⁻¹.", "The lowest optical vibration's kinetic energy is 84% La and 15% S, and the highest one's 63% Si and 37% S."]}, "run_times": {"this_property": ["r²SCAN DFPT Γ-point phonons, permittivity and Born charges with their ground state (23 atoms, 36 k-points, further k-points of its own for the field's response): 1.9 min on 16 vCPUs (AMD EPYC)."]}}